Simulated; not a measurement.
{"series": "Wet etching by H₃O⁺ (hydrolysis), with 3 further water molecules: Ge(GeH₃)–GeH₃, with H or OH on the centre", "what_changes": "the number of OH groups on the centre", "about": "These values are gathered from the members' own records, and the series may have further members that aren't given here. A pair of members is compared in the methods that have both. The methods disagree on it if two put it in opposite orders, each by more than any stated margin, and it's otherwise too close to tell if one is within that margin. Signs are counted likewise. A percentage is null where the mean size is within the margin. Agreement between methods doesn't show that they're right.", "quantities": [{"quantity": "the free-energy barrier at 25 °C, in kJ/mol, as the largest rise from the separate reactants, their complex or an intermediate", "methods_and_checks": ["Each cluster is a free molecule, whose name gives the bond that breaks after a dash, or as atoms 1 and 2 of its SMILES, and one step's rate isn't a film's etch rate. The functionals' values are def2-TZVPD single points by PySCF 2.15.1, in SMD water unless another continuum is named, on B3LYP-D4's structures, which a learned potential proposed, and with B3LYP-D4's vibrations. Any CCSD(T) is Psi4 1.11's DLPNO, with MP2's correction to the basis limit and ωB97M-V's solvation. The separate reactants are the cluster alone, and the etchant with its waters, each at 1 mol/L but for water, which is pure. Every method's barrier is along the path whose top is the lowest found by ωB97M-V, though it may start from a minimum beside that path, and every method's highest free energy is on that same path, which needn't be the lowest by the other methods. These calculations missed their check against measurements. ωB97M-V's barriers are 13 kJ/mol (17%) off on average for molecules in water, and order 49 of 53 clearly different pairs rightly, but its differences are about as far off as the measured ones are large. Against films' etch rates it's 27 kJ/mol (30%) off for Si, Ge and their compounds, and 44 (54%) too low for metals' oxides. It orders only 24 of 35 clear pairs of films rightly, and wrongly makes nitride faster than silica in dilute HF, and Ge slower than Si in H₂O₂.", "Water's own path also runs in such a bath, so a barrier above water's doesn't mean that this etchant slows the step.", {"for": ["GeH(GeH₃)(OH)–GeH₃", "Ge(GeH₃)(OH)₂–GeH₃"], "about": "H₃O⁺ has to stay beside the bond, and one of its own few waters attacks, so its barrier is probably higher than in a bath. "}], "members": [{"member": "GeH₂(GeH₃)–GeH₃", "note": "Direct.", "ωB97M-V": 192.7, "PBE0-D3(BJ)": 190.1, "r²SCAN-D4": 181.7, "LC-ωPBE-D3(BJ)": 201.2, "ωB97M-V in C-PCM": 205.5}, {"member": "GeH(GeH₃)(OH)–GeH₃", "note": "Direct.", "ωB97M-V": 168.7, "PBE0-D3(BJ)": 168.3, "r²SCAN-D4": 165.5, "LC-ωPBE-D3(BJ)": 184.0, "ωB97M-V in C-PCM": 188.2}, {"member": "Ge(GeH₃)(OH)₂–GeH₃", "note": "Direct.", "ωB97M-V": 174.8, "PBE0-D3(BJ)": 170.7, "r²SCAN-D4": 166.2, "LC-ωPBE-D3(BJ)": 193.1, "ωB97M-V in C-PCM": 186.9}], "agreement": {"margin": 4.0, "all methods": {"on_each_member's_sign": {"agree": 3, "disagree": 0}, "on_each_pair's_order": {"agree": 2, "disagree": 0, "too_close_to_tell": 1}}, "PBE0-D3(BJ) against ωB97M-V": {"on_each_member's_sign": {"agree": 3, "disagree": 0}, "on_each_pair's_order": {"agree": 2, "disagree": 0, "too_close_to_tell": 1}, "mean_difference": -2.37, "mean_absolute_difference_as_percent_of_the_mean_size": 1.3, "mean_absolute_difference_in_changes_between_members_as_percent_of_their_mean_size": 15.4}, "r²SCAN-D4 against ωB97M-V": {"on_each_member's_sign": {"agree": 3, "disagree": 0}, "on_each_pair's_order": {"agree": 2, "disagree": 0, "too_close_to_tell": 1}, "mean_difference": -7.6, "mean_absolute_difference_as_percent_of_the_mean_size": 4.3, "mean_absolute_difference_in_changes_between_members_as_percent_of_their_mean_size": 32.5}, "LC-ωPBE-D3(BJ) against ωB97M-V": {"on_each_member's_sign": {"agree": 3, "disagree": 0}, "on_each_pair's_order": {"agree": 3, "disagree": 0}, "mean_difference": 14.0, "mean_absolute_difference_as_percent_of_the_mean_size": 7.9, "mean_absolute_difference_in_changes_between_members_as_percent_of_their_mean_size": 40.8}, "ωB97M-V in C-PCM against ωB97M-V": {"on_each_member's_sign": {"agree": 3, "disagree": 0}, "on_each_pair's_order": {"agree": 2, "disagree": 0, "too_close_to_tell": 1}, "mean_difference": 14.8, "mean_absolute_difference_as_percent_of_the_mean_size": 8.3, "mean_absolute_difference_in_changes_between_members_as_percent_of_their_mean_size": 30.8}}}, {"quantity": "the path's highest free energy above the separate reactants at 25 °C, in kJ/mol", "methods_and_checks": ["Each cluster is a free molecule, whose name gives the bond that breaks after a dash, or as atoms 1 and 2 of its SMILES, and one step's rate isn't a film's etch rate. The functionals' values are def2-TZVPD single points by PySCF 2.15.1, in SMD water unless another continuum is named, on B3LYP-D4's structures, which a learned potential proposed, and with B3LYP-D4's vibrations. Any CCSD(T) is Psi4 1.11's DLPNO, with MP2's correction to the basis limit and ωB97M-V's solvation. The separate reactants are the cluster alone, and the etchant with its waters, each at 1 mol/L but for water, which is pure. Every method's barrier is along the path whose top is the lowest found by ωB97M-V, though it may start from a minimum beside that path, and every method's highest free energy is on that same path, which needn't be the lowest by the other methods. These calculations missed their check against measurements. ωB97M-V's barriers are 13 kJ/mol (17%) off on average for molecules in water, and order 49 of 53 clearly different pairs rightly, but its differences are about as far off as the measured ones are large. Against films' etch rates it's 27 kJ/mol (30%) off for Si, Ge and their compounds, and 44 (54%) too low for metals' oxides. It orders only 24 of 35 clear pairs of films rightly, and wrongly makes nitride faster than silica in dilute HF, and Ge slower than Si in H₂O₂.", "Water's own path also runs in such a bath, so a barrier above water's doesn't mean that this etchant slows the step.", {"for": ["GeH(GeH₃)(OH)–GeH₃", "Ge(GeH₃)(OH)₂–GeH₃"], "about": "H₃O⁺ has to stay beside the bond, and one of its own few waters attacks, so its barrier is probably higher than in a bath. "}], "members": [{"member": "GeH₂(GeH₃)–GeH₃", "ωB97M-V": 192.7, "PBE0-D3(BJ)": 190.1, "r²SCAN-D4": 181.7, "LC-ωPBE-D3(BJ)": 201.2, "ωB97M-V in C-PCM": 205.5}, {"member": "GeH(GeH₃)(OH)–GeH₃", "ωB97M-V": 168.7, "PBE0-D3(BJ)": 168.3, "r²SCAN-D4": 165.5, "LC-ωPBE-D3(BJ)": 184.0, "ωB97M-V in C-PCM": 188.2}, {"member": "Ge(GeH₃)(OH)₂–GeH₃", "ωB97M-V": 174.8, "PBE0-D3(BJ)": 170.7, "r²SCAN-D4": 166.2, "LC-ωPBE-D3(BJ)": 193.1, "ωB97M-V in C-PCM": 186.9}], "agreement": {"margin": 4.0, "all methods": {"on_each_member's_sign": {"agree": 3, "disagree": 0}, "on_each_pair's_order": {"agree": 2, "disagree": 0, "too_close_to_tell": 1}}, "PBE0-D3(BJ) against ωB97M-V": {"on_each_member's_sign": {"agree": 3, "disagree": 0}, "on_each_pair's_order": {"agree": 2, "disagree": 0, "too_close_to_tell": 1}, "mean_difference": -2.37, "mean_absolute_difference_as_percent_of_the_mean_size": 1.3, "mean_absolute_difference_in_changes_between_members_as_percent_of_their_mean_size": 15.4}, "r²SCAN-D4 against ωB97M-V": {"on_each_member's_sign": {"agree": 3, "disagree": 0}, "on_each_pair's_order": {"agree": 2, "disagree": 0, "too_close_to_tell": 1}, "mean_difference": -7.6, "mean_absolute_difference_as_percent_of_the_mean_size": 4.3, "mean_absolute_difference_in_changes_between_members_as_percent_of_their_mean_size": 32.5}, "LC-ωPBE-D3(BJ) against ωB97M-V": {"on_each_member's_sign": {"agree": 3, "disagree": 0}, "on_each_pair's_order": {"agree": 3, "disagree": 0}, "mean_difference": 14.0, "mean_absolute_difference_as_percent_of_the_mean_size": 7.9, "mean_absolute_difference_in_changes_between_members_as_percent_of_their_mean_size": 40.8}, "ωB97M-V in C-PCM against ωB97M-V": {"on_each_member's_sign": {"agree": 3, "disagree": 0}, "on_each_pair's_order": {"agree": 2, "disagree": 0, "too_close_to_tell": 1}, "mean_difference": 14.8, "mean_absolute_difference_as_percent_of_the_mean_size": 8.3, "mean_absolute_difference_in_changes_between_members_as_percent_of_their_mean_size": 30.8}}}]}